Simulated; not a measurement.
{"property": "nucleation of a metal on a surface: a small cluster, flat against heaped", "metal": "Re", "atoms": 3, "substrate": "monolayer 1T-HfS₂", "series": ["Re clusters on monolayer 1T-HfS₂, by the number of atoms", "Clusters of 3 atoms on monolayer 1T-HfS₂, by the metal", "Clusters of 3 Re atoms, by the substrate"], "slab": "It's one free-standing layer. Its cell has 48 atoms.", "method": "Plane-wave PAW DFT, with a dipole correction, a 2×2 k-mesh and 0.03 eV of Gaussian smearing, from which the energies are extrapolated to none. r²SCAN+rVV10 (cutoff 450 eV) chose the structures. PBEsol (420 eV) and rev-vdW-DF2 (420 eV) relaxed those again wherever they give a value, with no wider search. Each of these has its own lattice constant. In the DFT code each final energy had a search for lower electronic states with collinear spins, which doesn't try every magnetic order. There is no spin–orbit, zero-point or thermal term, and no vibrations were calculated. The free atom is in each method's lowest state, which needn't be the real atom's.", "search": "The learned potentials PET-MAD-S v1.6.0 and PET-OMat-S v1.0.0 (with D3) and a third one relaxed 370 random, grown and altered starts, and any that split or came within 4.3 Å of its periodic image was dropped. r²SCAN+rVV10 at 450 eV on a 1×1 k-mesh shifted off Γ began to relax 20 of their low structures, and went on with 7, of which 3 had the full settings. A potential also chose some of the relaxations' steps, but every structure here ends on DFT's own forces (at most 0.06 eV/Å, or 0.08 in the other relaxed methods).", "definitions": "A cluster is heaped if an atom sits on top of others, or stands over 1.2 Å above one and clearly further from the slab, so an upright one counts. Any other is called flat, and can be tilted, puckered or even three-dimensional. Either may be a saddle. One under which a bond of the slab has parted counts apart, as reacted. Reactions, alloying and defects weren't searched for. But for their difference, the energies are of the lower of flat and heaped, and a positive binding is a gain.", "known_errors": "This method missed our own marks against measurements. In r²SCAN+rVV10, dimers' binding on metals had a median error of 47% (0.09 eV; always guessing the measured median gives 34%), too strong in 6 of 14, with the right sign in 10 of 11 changes over 0.1 eV. Lone atoms' binding, nearly all on metals, had a median error of 26% (0.53 eV; always guessing the measured median gives 15%), too strong in 21 of 26, with the right sign in 48 of 62 changes over 0.1 eV. Whether the flat cluster of six is the lower gave the observed wetting in 50 of 59 pairs, and wrongly said 'wets' in 9 and 'does not wet' in 0, while guessing that metals alone are wetted gets 50. No nitride, silica or passivated face was among these. A search of twice the effort from another seed, on 25 random pairs of this sort, ended over 0.1 eV lower for 8 of 129 structures and as much higher for 1 (by at most 1.2 eV, or 11% of that one's binding against free atoms). It found 6 forms that the first hadn't, and missed 3. With a denser mesh (and a metal one layer thicker) or a wider sheet, the binding per atom of 12 clusters of four against free atoms moved by at most 0.09 eV (2%). Heaped less flat moved by at most 0.11 eV (10% of its mean size), but for one case whose new search missed the lowest heap, by 2.0 eV.", "doubts": ["Some of these results are doubtful; see the notes after them."], "changes_of_form": ["In PBEsol the flat cluster reacted with the surface.", "In rev-vdW-DF2 the flat cluster didn't converge."], "structures_in_r²SCAN+rVV10": {"surface_cell_ang": [[14.53, 0.0], [7.27, 12.59]], "flat": {"shape": "planar", "raised_atoms": 0, "distances_between_neighbours_ang": [2.34, 2.34, 3.15], "each_atom's_nearest_in_the_slab_ang": ["S 2.19, S 2.39", "S 2.52, S 2.52, S 2.83", "S 2.19, S 2.39"], "heights_over_the_clean_slab's_highest_atom_but_H_ang": [1.23, 1.05, 1.23], "largest_move_of_a_slab_atom_but_H_ang": 0.67, "bader_charge_e": 0.77, "atoms'_Hirshfeld_moments_muB": [0.0, 0.7, 0.0], "moment_of_the_cell_muB": 1.0, "highest_filled_and_lowest_empty_level_on_the_mesh_from_the_vacuum_eV": [-4.78, -4.53], "binding_within_the_cluster_lifted_off_and_frozen_eV": 6.1, "binding_of_that_frozen_cluster_to_the_slab_eV": 6.34, "distance_to_its_periodic_image_ang": 11.4, "atoms_from_its_middle_ang": ["Re -1.57 0.57 0.06", "Re 0.00 -1.15 -0.12", "Re 1.58 0.57 0.06"], "nearest_slab_atoms_ang": ["S 0.00 1.49 -1.16", "S 3.72 0.86 -0.95", "S -3.72 0.86 -0.95", "S -1.80 -2.63 -1.08", "S 1.80 -2.63 -1.08", "Hf 1.71 -0.28 -2.41", "Hf -1.71 -0.28 -2.41"]}, "heaped": {"shape": "planar", "raised_atoms": 1, "distances_between_neighbours_ang": [2.26, 2.26, 2.61], "each_atom's_nearest_in_the_slab_ang": ["S 3.62", "S 2.33, S 2.36, S 2.64", "S 2.33, S 2.37, S 2.64"], "heights_over_the_clean_slab's_highest_atom_but_H_ang": [2.89, 1.09, 1.09], "largest_move_of_a_slab_atom_but_H_ang": 0.35, "bader_charge_e": 0.98, "atoms'_Hirshfeld_moments_muB": [0.6, 0.7, 0.7], "moment_of_the_cell_muB": 3.0, "work_function_eV": 4.57, "binding_within_the_cluster_lifted_off_and_frozen_eV": 6.5, "binding_of_that_frozen_cluster_to_the_slab_eV": 5.07, "distance_to_its_periodic_image_ang": 11.9, "atoms_from_its_middle_ang": ["Re 0.00 -0.26 1.20", "Re -1.30 0.13 -0.60", "Re 1.30 0.13 -0.60"], "nearest_slab_atoms_ang": ["S 1.89 -1.85 -1.68", "S -1.89 -1.85 -1.68", "S 0.00 1.63 -1.89", "S -3.45 1.27 -1.62", "S 3.45 1.27 -1.62", "Hf 1.80 0.30 -3.38", "Hf -1.80 0.30 -3.38"]}, "reacted": {"shape": "planar", "distances_between_neighbours_ang": [2.54, 2.59, 2.62], "each_atom's_nearest_in_the_slab_ang": ["S 2.37, S 2.39, S 2.49, S 2.62, Hf 2.72", "S 2.36, S 2.37, S 2.51", "S 2.35, S 2.35, S 2.52, Hf 2.68"], "heights_over_the_clean_slab's_highest_atom_but_H_ang": [-0.33, 0.17, -0.02], "slab_bonds_parted": {"Hf–S": 3}, "largest_move_of_a_slab_atom_but_H_ang": 1.0, "bader_charge_e": 0.46, "atoms'_Hirshfeld_moments_muB": [0.0, 0.4, 0.3], "moment_of_the_cell_muB": 1.0, "highest_filled_and_lowest_empty_level_on_the_mesh_from_the_vacuum_eV": [-5.4, -4.99], "distance_to_its_periodic_image_ang": 11.9, "atoms_from_its_middle_ang": ["Re 0.01 1.49 -0.27", "Re 1.26 -0.72 0.23", "Re -1.27 -0.77 0.04"], "nearest_slab_atoms_ang": ["S -0.02 -2.66 0.66", "S -2.28 1.33 0.40", "S 2.24 1.42 0.53", "S -0.07 2.21 -2.65", "S 3.46 -1.94 0.19", "S -3.51 -1.93 0.06", "S -0.05 4.07 0.14", "Hf -0.10 -0.29 -2.32", "Hf 1.72 -3.02 -1.37", "Hf 3.41 0.08 -1.45", "Hf 1.90 3.29 -1.39", "Hf -1.88 -3.09 -1.53", "Hf -1.99 3.31 -1.39", "Hf -3.59 0.06 -1.61"]}}, "lone_adatom": {"binding_against_the_free_atom_eV": {"r²SCAN+rVV10": 3.85, "PBEsol": 5.17, "rev-vdW-DF2": 4.28}, "in_r²SCAN+rVV10": {"each_atom's_nearest_in_the_slab_ang": ["S 2.28, S 2.29, S 2.29"], "heights_over_the_clean_slab's_highest_atom_but_H_ang": [0.59], "largest_move_of_a_slab_atom_but_H_ang": 0.22, "bader_charge_e": 0.37, "atoms'_Hirshfeld_moments_muB": [0.8], "moment_of_the_cell_muB": 1.0, "highest_filled_and_lowest_empty_level_on_the_mesh_from_the_vacuum_eV": [-5.4, -5.22]}}, "free_atom's_unpaired_electrons": {"r²SCAN+rVV10": 5.0, "PBEsol": 5.0, "rev-vdW-DF2": 5.0, "HSE06+D3(BJ)": 5.0}, "bulk_metal_cohesive_energy_eV": {"r²SCAN+rVV10": 7.96, "PBEsol": 8.79, "rev-vdW-DF2": 8.08}, "clean_slab_in_r²SCAN+rVV10": {"band_edges_from_the_vacuum_on_a_3x3_mesh_through_Gamma_eV": [-6.71, -5.08]}, "other_runs": "Those of the lone adatom, the clean slab and the other references are in this pair's record of two atoms, and each smaller cluster's in its own.", "notes_on_the_results": {"doubts": ["With 3 Re, a heaped structure that was about 1.0 eV lower on the rough settings didn't keep that form as it was relaxed further. So the heaped one that is left lies high, and the energies that would rest on it are left out.", "With 2 and 3 Re a reacted structure lies lower in r²SCAN+rVV10, so the intact ones that the energies use are only metastable."]}, "run_times": ["relaxations with a learned potential, and not DFT, 4 runs (51 atoms): 1 to 13 s each on one shared H100.", "search for a cluster's structures on the learned potential PET-MAD-S v1.6.0 (51 atoms): 283 s on 8 vCPUs (AMD EPYC).", "search for a cluster's structures on the learned potential PET-OMat-S v1.0.0 (51 atoms): 210 s on 8 vCPUs (Intel Xeon).", "r²SCAN+rVV10 points of a first look at a cluster, in the DFT code, 12 runs (51 atoms): 15 to 21 s each on one H100.", "r²SCAN+rVV10 points of a first look at a cluster (first steps chosen on PET-MAD-S v1.6.0, corrected to them), in the DFT code, 4 runs (51 atoms): 23 to 28 s each on one H100.", "r²SCAN+rVV10 points of a first look at a cluster (first steps chosen on PET-OMat-S v1.0.0, corrected to them), in the DFT code, 4 runs (51 atoms): 21 to 28 s each on one H100.", "r²SCAN+rVV10 points that relax a cluster (first steps chosen on PET-OMat-S v1.0.0, corrected to them), in the DFT code, 2 runs (51 atoms): 17 to 19 s each on one H100.", "r²SCAN+rVV10 points that relax a cluster, in the DFT code, 3 runs (51 atoms): 15 to 53 s each on one H100.", "r²SCAN+rVV10 points that relax a cluster (first steps chosen on PET-MAD-S v1.6.0, corrected to them), in the DFT code, 2 runs (51 atoms): 24 to 31 s each on one H100.", "r²SCAN+rVV10 points that relax a cluster, with the search for lower states (first steps chosen on PET-OMat-S v1.0.0, corrected to them), in the DFT code (51 atoms): 29 s on one H100.", "r²SCAN+rVV10 points that relax a cluster, with the search for lower states, in the DFT code (51 atoms): 40 s on one H100.", "r²SCAN+rVV10 points that relax a cluster, with the search for lower states (first steps chosen on PET-MAD-S v1.6.0, corrected to them), in the DFT code (51 atoms): 41 s on one H100.", "PBEsol points that relax a cluster, with the search for lower states (first steps chosen on PET-OMat-S v1.0.0, corrected to them), in the DFT code (51 atoms): 90 s on one H100.", "PBEsol points that relax a cluster, with the search for lower states, in the DFT code, 2 runs (51 atoms): 21 to 31 s each on one H100.", "rev-vdW-DF2 points that relax a cluster, with the search for lower states (first steps chosen on PET-OMat-S v1.0.0, corrected to them), in the DFT code (51 atoms): 105 s on one H100.", "rev-vdW-DF2 points that relax a cluster, with the search for lower states, in the DFT code, 2 runs (51 atoms): 34 to 55 s each on one H100.", "r²SCAN+rVV10 single points of a cluster lifted off its slab, with the search for lower states, in the DFT code, 2 runs (3 atoms): 13 to 17 s each on one H100."]}